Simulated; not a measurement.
{"material": "F-43m CdTe(100) on Pnma YCuS₂(100)", "family": "junctions of semiconductors and insulators", "design": {"substrate": "YCuS2", "film": "CdTe", "fit": 1}, "method": "One abrupt interface between two stoichiometric slabs in vacuum, at 0 K, with the film strained to the substrate. Indices are on the axes of each space group's standard setting. Each crystal was relaxed beforehand in r²SCAN+rVV10 in VASP. The learned potential PET-MAD ranked its faces and endings, and with D3 chose the arrangement, and but for magnetic metals and some other magnets set the film's thinning and inner displacements and each slab's far face, which DFT holds as they are. r²SCAN+rVV10 in our DFT code (PAW, 480 eV, dipole correction) relaxed up to 6 Å on each side of the interface, and the same atoms of each slab alone, for up to three pairs of endings. The values are those of the pair with the highest work of separation less the cost of its two cuts, which is the potential's less what the bare slabs gain in DFT. Band edges are those of the unstrained bulk crystals in HSE06, plus any spin–orbit shift from r²SCAN in VASP, lined up by the atoms' potentials in each slab's middle, and followed to the interface along any field there.", "check_against_measurements": {"summary": "The valence offsets were compared with published measurements on 103 pairs, whatever face was measured, and the conduction offsets on 40, many of them derived from measured gaps. They were 0.91 and 0.93 eV off (root mean square). Half of the valence offsets were within 0.38 eV, but 19 missed by over 1 eV, and the worst by 3.9 eV. Sorted afterwards, those with a face that is said to be made neutral by a partly filled plane, or with a warning of a field, did no better than predicting no change, and those with a gap of over 6 eV were about 1.2 eV off. The work and the dipole are unchecked. About a fifth of the library was added after this comparison: most of its magnets, ordered alloys and semimetals, every crystal of over 24 atoms, and those with Pr, Nd or a noble gas.", "properties": {"valence offset": {"bar": "missed, with a mean error in a change of 0.92 eV, against a bar of 0.35 and 1.76 for predicting no change", "least_change_taken_as_resolved": "0.95 eV"}, "conduction offset": {"bar": "missed, with a mean error in a change of 0.70 eV, against a bar of 0.35 and 1.42 for predicting no change", "least_change_taken_as_resolved": "0.95 eV"}}}, "known_limit": "Our DFT code often warns that a k-mesh, which is shifted off Γ, lacks the crystal's symmetry. For 107 bulk crystals with that warning, the HSE06 gaps were within 0.1 eV of VASP's. Its effect on the slabs is untested.", "warnings": ["Nothing tests how far the two crystals would react in time, or whether this interface could be grown. Other faces, endings or oxygen contents can give very different values."], "caution": "Some of these results are doubtful; see the notes after them.", "substrate": {"formula": "YCuS2", "space_group": "Pnma", "lattice_lengths_A": [13.398, 3.93, 6.229], "face": "(100)", "cells_in_the_ending": 1, "outer_planes_before_relaxing": "S, Y at 0.9 Å, CuS at 2.2 Å", "on_the_relaxed_bare_face": "each element's outermost atom lies at a depth of 0.0 Å for S, 1.1 Å for Y and 2.1 Å for Cu", "hse06_gap_eV": 2.65, "r2scan_rvv10_gap_without_spin_orbit_coupling_eV": 1.89, "spin_orbit_coupling_included": true, "bare_ionisation_energy_eV": 6.23, "bare_electron_affinity_eV": 3.58}, "film": {"formula": "CdTe", "space_group": "F-43m", "lattice_lengths_A": [6.527, 6.527, 6.527], "face": "(100)", "cells_in_the_ending": 2, "outer_planes_before_relaxing": "Te, Cd₂ at 1.6 Å", "on_the_relaxed_bare_face": "each element's outermost atom lies at a depth of 0.0 Å for Te and 2.1 Å for Cd", "note": "The lattice lengths are the unstrained crystal's, and the bare levels the strained film's.", "hse06_gap_eV": 1.29, "r2scan_rvv10_gap_without_spin_orbit_coupling_eV": 1.17, "spin_orbit_coupling_included": true, "bare_ionisation_energy_eV": 6.24, "bare_electron_affinity_eV": 4.94}, "fit": "6 cells of CdTe(100) on 5 of YCuS₂(100), with [010] along [001], in 122.4 Å² and 204 atoms; the film is strained by +0.4% and −4.6% in the plane and +3.1% along its normal", "values": {"valence_offset_eV": 0.64, "conduction_offset_eV": -0.72, "work_of_separation_J_per_m2": 0.61, "shortest_distance_across_A": 2.59, "interface_dipole_eV": 0.65, "alignment": "straddling (type I), with the lower conduction edge in CdTe and the higher valence edge in CdTe"}, "standard_errors": {"work_of_separation_J_per_m2": 0.13, "valence_offset_eV": 0.24, "conduction_offset_eV": 0.24, "interface_dipole_eV": 0.28, "shortest_distance_across_A": 0.01}, "definitions": {"valence_offset_eV": "The film's valence edge less the substrate's.", "conduction_offset_eV": "The film's conduction edge less the substrate's.", "work_of_separation_J_per_m2": "The energy to part the interface into two relaxed slabs, with the film still strained.", "shortest_distance_across_A": "The shortest distance between an atom of the substrate and one of the film.", "interface_dipole_eV": "How far joining raises the film's levels against the substrate's, from where a common vacuum level puts them.", "standard_errors": "Rough allowances for tied endings, a field in a slab, charge in r²SCAN's bands or a semimetal's gap on the k-mesh. They aren't statistical, and leave out the method's own error."}, "search": ["the learned potential PET-MAD, with D3's dispersion, relaxed 32 placings of 2 pairs of endings, and has a work of separation of 0.62 J/m² for this one", "YCuS₂ ends, before relaxing and in one cell of its face, in S, Y at 0.9 Å, CuS at 2.2 Å", "CdTe(100) is made neutral by a partly filled outer plane, and ends, before relaxing and in 2 cells of its face, in Te, Cd₂ at 1.6 Å"], "other_endings": ["in the same DFT with CdTe ending in Cd, Te₂ at 1.6 Å, which ranks 0.00 J/m² behind: valence offset +1.12 eV, conduction offset −0.24 eV, dipole +0.09 eV and work of separation 0.35 J/m², with a bare ionisation energy of 5.20 eV for CdTe and Cd–S nearest across (its joined cell's furthest atom, of Cd, moved 1.37 Å; less sure, for a rearranged joined cell and a rearranged bare slab)", "another pair of endings ties with the first, in this ranking or in the potential's alone, so its values could have come first"], "bonding": "shortest distance across 2.59 Å (Cd–S, the film's atom first); contacts within 1.17 times their covalent radii and 0.7 Å of both atoms' shortest: Cd–S 3.3 per nm² at 2.59–2.90 Å, Te–Y 2.5 per nm² at 2.94–3.00 Å", "structure": {"cell_A": [[0.0, 6.229, 0.0], [-19.65, 0.0, 0.0], [0.0, 0.0, 57.6]], "symbols": "S Y Cu S S Cu Y S S Y Cu S S Cu Y S S Y Cu S S Cu Y S S Y Cu S S Cu Y S S Y Cu S S Cu Y S S Y Cu S S Cu Y S S Y Cu S S Cu Y S S Y Cu S S Cu Y S S Y Cu S S Cu Y S S Y Cu S S Cu Y S S Y Cu S S Cu Y S S Y Cu S S Cu Y S S Y Cu S S Cu Y S S Y Cu S S Cu Y S S Y Cu S S Cu Y S Te Cd Cd Te Te Cd Cd Te Te Cd Cd Te Te Cd Cd Te Te Cd Cd Te Te Cd Cd Te Te Cd Cd Te Te Cd Cd Te Te Cd Cd Te Te Cd Cd Te Te Cd Cd Te Te Cd Cd Te Te Cd Cd Te Te Cd Cd Te Te Cd Cd Te Te Cd Cd Te Te Cd Cd Te Te Cd Cd Te Te Cd Cd Te Te Cd Cd Te Te Cd Cd Te", "substrate_atoms": 120, "positions_from_the_learned_potential_A": [[-12.77, 4.71, 7.01], [-14.73, 6.04, 8.07], [-12.76, 3.86, 9.12], [-12.77, 1.51, 9.22], [-14.74, 4.64, 10.33], [-14.74, 2.31, 10.35], [-12.77, 6.21, 11.55], [-14.74, 1.49, 12.49], [-12.77, 4.61, 13.72], [-14.74, 3.09, 14.66], [-12.77, 5.46, 15.83], [-12.77, 1.57, 15.94], [-14.74, 4.66, 16.97], [-14.74, 0.77, 17.07], [-12.77, 3.14, 18.25], [-14.74, 1.62, 19.19], [-12.77, 4.74, 20.42], [-14.75, 0.02, 21.35], [-12.81, 3.88, 22.53], [-12.82, 1.55, 22.6], [-14.74, 4.66, 23.68], [-14.72, 2.35, 23.97], [-12.73, 0.04, 24.79], [-14.65, 1.38, 26.06], [-8.84, 4.71, 7.01], [-10.8, 6.04, 8.07], [-8.83, 3.86, 9.12], [-8.84, 1.51, 9.22], [-10.81, 4.64, 10.33], [-10.81, 2.31, 10.35], [-8.84, 6.21, 11.55], [-10.81, 1.49, 12.49], [-8.84, 4.61, 13.72], [-10.81, 3.09, 14.66], [-8.84, 5.46, 15.83], [-8.84, 1.57, 15.94], [-10.81, 4.66, 16.97], [-10.81, 0.77, 17.07], [-8.84, 3.14, 18.25], [-10.81, 1.62, 19.19], [-8.84, 4.74, 20.42], [-10.8, 0.03, 21.33], [-8.82, 3.88, 22.54], [-8.83, 1.55, 22.62], [-10.83, 4.66, 23.56], [-10.83, 2.33, 23.72], [-8.94, 0.01, 24.94], [-10.88, 1.48, 25.81], [-4.91, 4.71, 7.01], [-6.87, 6.04, 8.07], [-4.9, 3.86, 9.12], [-4.91, 1.51, 9.22], [-6.88, 4.64, 10.33], [-6.88, 2.31, 10.35], [-4.91, 6.21, 11.55], [-6.88, 1.49, 12.49], [-4.91, 4.61, 13.72], [-6.88, 3.09, 14.66], [-4.91, 5.46, 15.83], [-4.91, 1.57, 15.94], [-6.88, 4.66, 16.97], [-6.88, 0.77, 17.07], [-4.91, 3.14, 18.25], [-6.88, 1.62, 19.19], [-4.91, 4.74, 20.42], [-6.89, 0.03, 21.37], [-4.94, 3.92, 22.57], [-4.89, 1.58, 22.64], [-6.87, 4.7, 23.71], [-6.92, 2.36, 23.86], [-4.89, 0.12, 24.92], [-6.92, 1.43, 25.97], [-0.98, 4.71, 7.01], [-2.94, 6.04, 8.07], [-0.97, 3.86, 9.12], [-0.98, 1.51, 9.22], [-2.95, 4.64, 10.33], [-2.95, 2.31, 10.35], [-0.98, 6.21, 11.55], [-2.95, 1.49, 12.49], [-0.98, 4.61, 13.72], [-2.95, 3.09, 14.66], [-0.98, 5.46, 15.83], [-0.98, 1.57, 15.94], [-2.95, 4.66, 16.97], [-2.95, 0.77, 17.07], [-0.98, 3.14, 18.25], [-2.95, 1.62, 19.19], [-0.98, 4.74, 20.42], [-2.96, 0.03, 21.33], [-0.99, 3.9, 22.54], [-0.97, 1.56, 22.62], [-2.95, 4.7, 23.66], [-2.93, 2.38, 23.85], [-0.95, 0.01, 24.76], [-2.81, 1.47, 25.96], [-16.7, 4.71, 7.01], [-18.66, 6.04, 8.07], [-16.69, 3.86, 9.12], [-16.7, 1.51, 9.22], [-18.67, 4.64, 10.33], [-18.67, 2.31, 10.35], [-16.7, 6.21, 11.55], [-18.67, 1.49, 12.49], [-16.7, 4.61, 13.72], [-18.67, 3.09, 14.66], [-16.7, 5.46, 15.83], [-16.7, 1.57, 15.94], [-18.67, 4.66, 16.97], [-18.67, 0.77, 17.07], [-16.7, 3.14, 18.25], [-18.67, 1.62, 19.19], [-16.7, 4.74, 20.42], [-18.65, 0.02, 21.35], [-16.68, 3.87, 22.55], [-16.7, 1.54, 22.7], [-18.68, 4.64, 23.62], [-18.64, 2.3, 23.9], [-16.68, 6.23, 24.99], [-18.75, 1.3, 26.02], [-0.39, 4.48, 50.59], [-14.73, 3.34, 48.5], [-18.81, 5.64, 48.5], [-0.39, 1.38, 46.9], [-16.76, 4.5, 46.93], [-15.14, 6.07, 45.22], [-18.38, 2.93, 45.22], [-0.39, 4.49, 43.54], [-16.77, 1.38, 43.54], [-2.03, 2.94, 41.86], [-18.4, 6.05, 41.86], [-0.39, 1.38, 40.18], [-16.77, 4.49, 40.18], [-15.13, 6.05, 38.5], [-18.4, 2.94, 38.5], [-0.39, 4.49, 36.82], [-16.77, 1.38, 36.82], [-2.03, 2.94, 35.13], [-18.4, 6.05, 35.13], [-0.39, 1.38, 33.45], [-16.77, 4.49, 33.45], [-1.91, 5.91, 31.77], [-18.5, 3.02, 31.68], [-0.52, 4.48, 29.77], [-16.63, 1.5, 30.16], [-2.41, 2.95, 28.1], [-18.14, 6.15, 28.5], [-17.12, 4.13, 27.0], [-13.49, 4.48, 50.59], [-8.18, 3.34, 48.5], [-12.26, 5.64, 48.5], [-13.49, 1.38, 46.9], [-10.21, 4.5, 46.93], [-8.59, 6.07, 45.22], [-11.83, 2.93, 45.22], [-13.49, 4.49, 43.54], [-10.22, 1.38, 43.54], [-15.13, 2.94, 41.86], [-11.85, 6.05, 41.86], [-13.49, 1.38, 40.18], [-10.22, 4.49, 40.18], [-8.58, 6.05, 38.5], [-11.85, 2.94, 38.5], [-13.49, 4.49, 36.82], [-10.22, 1.38, 36.82], [-15.13, 2.94, 35.13], [-11.85, 6.05, 35.13], [-13.49, 1.38, 33.45], [-10.22, 4.49, 33.45], [-15.07, 5.98, 31.73], [-11.85, 2.89, 31.74], [-13.41, 4.49, 29.94], [-9.94, 1.78, 30.06], [-15.0, 2.91, 28.2], [-11.08, 5.8, 29.0], [-9.84, 4.34, 27.08], [-6.94, 4.48, 50.59], [-1.63, 3.34, 48.5], [-5.71, 5.64, 48.5], [-6.94, 1.38, 46.9], [-3.66, 4.5, 46.93], [-2.04, 6.07, 45.22], [-5.28, 2.93, 45.22], [-6.94, 4.49, 43.54], [-3.67, 1.38, 43.54], [-8.58, 2.94, 41.86], [-5.3, 6.05, 41.86], [-6.94, 1.38, 40.18], [-3.67, 4.49, 40.18], [-2.03, 6.05, 38.5], [-5.3, 2.94, 38.5], [-6.94, 4.49, 36.82], [-3.67, 1.38, 36.82], [-8.58, 2.94, 35.13], [-5.3, 6.05, 35.13], [-6.94, 1.38, 33.45], [-3.67, 4.49, 33.45], [-8.79, 0.03, 31.85], [-5.39, 3.03, 31.86], [-7.2, 4.43, 30.32], [-3.48, 1.6, 30.34], [-7.32, 3.41, 27.59], [-5.19, 6.0, 29.35], [-4.64, 4.41, 27.18]], "relaxed_positions_A": [[-12.77, 4.71, 7.01], [-14.73, 6.04, 8.07], [-12.76, 3.86, 9.12], [-12.77, 1.51, 9.22], [-14.74, 4.64, 10.33], [-14.74, 2.31, 10.35], [-12.77, 6.21, 11.55], [-14.74, 1.49, 12.49], [-12.77, 4.61, 13.72], [-14.74, 3.09, 14.66], [-12.77, 5.46, 15.83], [-12.77, 1.57, 15.94], [-14.74, 4.66, 16.97], [-14.74, 0.77, 17.07], [-12.77, 3.14, 18.25], [-14.74, 1.62, 19.19], [-12.77, 4.74, 20.42], [-14.74, 0.01, 21.36], [-12.81, 3.89, 22.53], [-12.82, 1.55, 22.61], [-14.74, 4.65, 23.69], [-14.73, 2.34, 23.95], [-12.73, 0.03, 24.8], [-14.65, 1.4, 26.04], [-8.84, 4.71, 7.01], [-10.8, 6.04, 8.07], [-8.83, 3.86, 9.12], [-8.84, 1.51, 9.22], [-10.81, 4.64, 10.33], [-10.81, 2.31, 10.35], [-8.84, 6.21, 11.55], [-10.81, 1.49, 12.49], [-8.84, 4.61, 13.72], [-10.81, 3.09, 14.66], [-8.84, 5.46, 15.83], [-8.84, 1.57, 15.94], [-10.81, 4.66, 16.97], [-10.81, 0.77, 17.07], [-8.84, 3.14, 18.25], [-10.81, 1.62, 19.19], [-8.84, 4.74, 20.42], [-10.8, 0.03, 21.34], [-8.82, 3.9, 22.55], [-8.83, 1.56, 22.61], [-10.83, 4.67, 23.57], [-10.84, 2.34, 23.73], [-8.94, 0.03, 24.95], [-10.9, 1.47, 25.82], [-4.91, 4.71, 7.01], [-6.87, 6.04, 8.07], [-4.9, 3.86, 9.12], [-4.91, 1.51, 9.22], [-6.88, 4.64, 10.33], [-6.88, 2.31, 10.35], [-4.91, 6.21, 11.55], [-6.88, 1.49, 12.49], [-4.91, 4.61, 13.72], [-6.88, 3.09, 14.66], [-4.91, 5.46, 15.83], [-4.91, 1.57, 15.94], [-6.88, 4.66, 16.97], [-6.88, 0.77, 17.07], [-4.91, 3.14, 18.25], [-6.88, 1.62, 19.19], [-4.91, 4.74, 20.42], [-6.89, 0.03, 21.38], [-4.94, 3.93, 22.57], [-4.89, 1.59, 22.64], [-6.87, 4.71, 23.72], [-6.91, 2.37, 23.86], [-4.89, 0.12, 24.92], [-6.92, 1.45, 25.97], [-0.98, 4.71, 7.01], [-2.94, 6.04, 8.07], [-0.97, 3.86, 9.12], [-0.98, 1.51, 9.22], [-2.95, 4.64, 10.33], [-2.95, 2.31, 10.35], [-0.98, 6.21, 11.55], [-2.95, 1.49, 12.49], [-0.98, 4.61, 13.72], [-2.95, 3.09, 14.66], [-0.98, 5.46, 15.83], [-0.98, 1.57, 15.94], [-2.95, 4.66, 16.97], [-2.95, 0.77, 17.07], [-0.98, 3.14, 18.25], [-2.95, 1.62, 19.19], [-0.98, 4.74, 20.42], [-2.96, 0.02, 21.34], [-1.0, 3.9, 22.54], [-0.96, 1.56, 22.63], [-2.95, 4.69, 23.66], [-2.92, 2.37, 23.84], [-0.95, 0.0, 24.78], [-2.81, 1.48, 25.95], [-16.7, 4.71, 7.01], [-18.66, 6.04, 8.07], [-16.69, 3.86, 9.12], [-16.7, 1.51, 9.22], [-18.67, 4.64, 10.33], [-18.67, 2.31, 10.35], [-16.7, 6.21, 11.55], [-18.67, 1.49, 12.49], [-16.7, 4.61, 13.72], [-18.67, 3.09, 14.66], [-16.7, 5.46, 15.83], [-16.7, 1.57, 15.94], [-18.67, 4.66, 16.97], [-18.67, 0.77, 17.07], [-16.7, 3.14, 18.25], [-18.67, 1.62, 19.19], [-16.7, 4.74, 20.42], [-18.65, 0.02, 21.36], [-16.69, 3.88, 22.55], [-16.7, 1.55, 22.69], [-18.68, 4.64, 23.63], [-18.65, 2.3, 23.91], [-16.69, 6.23, 24.99], [-18.76, 1.31, 26.02], [-0.38, 4.49, 50.59], [-14.72, 3.35, 48.51], [-18.8, 5.65, 48.51], [-0.39, 1.39, 46.9], [-16.76, 4.5, 46.94], [-15.14, 6.07, 45.22], [-18.37, 2.93, 45.23], [-0.39, 4.5, 43.55], [-16.76, 1.38, 43.55], [-2.02, 2.94, 41.87], [-18.4, 6.06, 41.87], [-0.39, 1.38, 40.18], [-16.76, 4.5, 40.18], [-15.12, 6.06, 38.5], [-18.4, 2.94, 38.5], [-0.39, 4.5, 36.82], [-16.76, 1.38, 36.82], [-2.02, 2.94, 35.14], [-18.4, 6.06, 35.14], [-0.39, 1.38, 33.45], [-16.76, 4.5, 33.45], [-1.91, 5.92, 31.78], [-18.5, 3.04, 31.68], [-0.51, 4.51, 29.77], [-16.62, 1.52, 30.18], [-2.39, 2.95, 28.11], [-18.11, 6.17, 28.49], [-17.1, 4.14, 27.01], [-13.48, 4.49, 50.59], [-8.17, 3.35, 48.51], [-12.25, 5.65, 48.51], [-13.49, 1.39, 46.9], [-10.21, 4.5, 46.94], [-8.59, 6.07, 45.22], [-11.82, 2.93, 45.23], [-13.49, 4.5, 43.55], [-10.21, 1.38, 43.55], [-15.12, 2.94, 41.87], [-11.85, 6.06, 41.87], [-13.49, 1.38, 40.18], [-10.21, 4.5, 40.18], [-8.57, 6.06, 38.5], [-11.85, 2.94, 38.5], [-13.49, 4.5, 36.82], [-10.21, 1.38, 36.82], [-15.12, 2.94, 35.14], [-11.85, 6.06, 35.14], [-13.49, 1.38, 33.45], [-10.21, 4.5, 33.45], [-15.07, 5.99, 31.75], [-11.86, 2.91, 31.74], [-13.4, 4.52, 29.94], [-9.94, 1.79, 30.06], [-14.98, 2.9, 28.21], [-11.06, 5.8, 29.0], [-9.81, 4.34, 27.08], [-6.93, 4.49, 50.59], [-1.62, 3.35, 48.51], [-5.7, 5.65, 48.51], [-6.94, 1.39, 46.9], [-3.66, 4.5, 46.94], [-2.04, 6.07, 45.22], [-5.27, 2.93, 45.23], [-6.94, 4.5, 43.55], [-3.66, 1.38, 43.55], [-8.57, 2.94, 41.87], [-5.3, 6.06, 41.87], [-6.94, 1.38, 40.18], [-3.66, 4.5, 40.18], [-2.02, 6.06, 38.5], [-5.3, 2.94, 38.5], [-6.94, 4.5, 36.82], [-3.66, 1.38, 36.82], [-8.57, 2.94, 35.14], [-5.3, 6.06, 35.14], [-6.94, 1.38, 33.45], [-3.66, 4.5, 33.45], [-8.8, 0.05, 31.86], [-5.39, 3.03, 31.86], [-7.2, 4.45, 30.34], [-3.47, 1.6, 30.34], [-7.29, 3.41, 27.63], [-5.19, 6.01, 29.35], [-4.62, 4.41, 27.19]], "largest_force_eV_per_A": 0.019}, "notes_on_the_results": {"warnings": ["CdTe's bare levels, and so the dipole, are those of its partly filled plane, and may be far from a real surface's. So may the line-up, where the crystals hardly bond.", "The joined cell has rearranged, moving an atom of Cd in CdTe by 1.6 Å, and another search could end elsewhere."]}, "run_times": ["structure search with the learned potential PET-MAD and D3 (204 atoms): 294 s on 16 vCPUs (AMD EPYC).", "r²SCAN+rVV10 potentials and edges of a bulk crystal in our DFT code, 2 runs (2 to 16 atoms): 4 to 5 s each on 16 vCPUs (AMD EPYC).", "HSE06 band edges of a bulk crystal in our DFT code, 2 runs (2 to 16 atoms): 9 to 10 s each on 16 vCPUs (AMD EPYC).", "r²SCAN+rVV10 relaxation of a slab in our DFT code, 2 runs (204 atoms): 544 to 677 s each on 60 vCPUs (AMD EPYC).", "r²SCAN+rVV10 single point of a slab in our DFT code, 2 runs (204 atoms): 193 to 200 s each on 60 vCPUs (Intel Xeon).", "r²SCAN+rVV10 relaxation of a slab in our DFT code, 3 runs (84 to 120 atoms): 272 to 804 s each on 16 vCPUs (Intel Xeon).", "r²SCAN+rVV10 single point of a slab in our DFT code, 3 runs (84 to 120 atoms): 137 to 222 s each on 16 vCPUs (Intel Xeon)."]}